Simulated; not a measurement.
{"material": "I-42d SiO₂(100) on Ia-3 Lu₂O₃(110)", "family": "junctions of semiconductors and insulators", "design": {"substrate": "Lu2O3", "film": "SiO2 I-42d", "fit": 1}, "method": "One abrupt interface between two stoichiometric slabs in vacuum, at 0 K, with the film strained to the substrate. Indices are on the axes of each space group's standard setting. Each crystal was relaxed beforehand in r²SCAN+rVV10 in VASP. The learned potential PET-MAD ranked its faces and endings, and with D3 chose the arrangement, and but for magnetic metals and some other magnets set the film's thinning and inner displacements and each slab's far face, which DFT holds as they are. r²SCAN+rVV10 in our DFT code (PAW, 480 eV, dipole correction) relaxed up to 6 Å on each side of the interface, and the same atoms of each slab alone, for up to three pairs of endings. The values are those of the pair with the highest work of separation less the cost of its two cuts, which is the potential's less what the bare slabs gain in DFT. That pair's bare film is then compared, by its shape, with a table, made once beforehand, of the substrates that this library's calculations relaxed for the same cut of its face. Here the most like of them lies clearly above the lowest in a cell that tiles this one, of those with no more paired anions. So the film is also started from that lowest slab, strained to fit, and relaxed and run in the same way as the search's. It ends 1.04 J/m² lower, so the work of separation, the film's bare levels and the dipole are that film's. The field that carries the film's band edges to the interface in the joined cell is still fitted with the search's own film. Band edges are those of the unstrained bulk crystals in HSE06, plus any spin–orbit shift, lined up by the atoms' potentials in each slab's middle, and followed to the interface along any field there. The spin–orbit shifts of Lu₂O₃ are from r²SCAN in VASP.", "check_against_measurements": {"summary": "The valence offsets were compared with published measurements on 103 pairs, whatever face was measured, and the conduction offsets on 40, many of them derived from measured gaps. They were 0.91 and 0.93 eV off (root mean square). Half of the valence offsets were within 0.38 eV, but 19 missed by over 1 eV, and the worst by 3.9 eV. Sorted afterwards, those with a face that is said to be made neutral by a partly filled plane, or with a warning of a field, did no better than predicting no change, and those with a gap of over 6 eV were about 1.2 eV off. The work and the dipole are unchecked. About a fifth of the library was added after this comparison: most of its magnets, ordered alloys and semimetals, every crystal of over 24 atoms, and those with Pr, Nd or a noble gas.", "properties": {"valence offset": {"bar": "missed, with a mean error in a change of 0.92 eV, against a bar of 0.35 and 1.76 for predicting no change", "least_change_taken_as_resolved": "0.95 eV"}, "conduction offset": {"bar": "missed, with a mean error in a change of 0.70 eV, against a bar of 0.35 and 1.42 for predicting no change", "least_change_taken_as_resolved": "0.95 eV"}}}, "known_limit": "Where our DFT code holds a lanthanide's 4f shell in the core, it uses pslibrary's PAW files with an added f projector. That projector was set by agreement with VASP, so a repeat in VASP isn't wholly independent. Our DFT code often warns that a k-mesh, which is shifted off Γ, lacks the crystal's symmetry. For 107 bulk crystals with that warning, the HSE06 gaps were within 0.1 eV of VASP's. Its effect on the slabs is untested.", "warnings": ["The 4f electrons of Lu are held in the core, as for a trivalent atom, by pslibrary's PAW files with an added f projector that was set by agreement with VASP.", "Only those faces of Lu₂O₃ that have small cells were tried, so it may have one of lower energy.", "Nothing tests how far the two crystals would react in time, or whether this interface could be grown. Other faces, endings or oxygen contents can give very different values."], "caution": "Some of these results are doubtful; see the notes after them.", "substrate": {"formula": "Lu2O3", "space_group": "Ia-3", "lattice_lengths_A": null, "face": "(110)", "cells_in_the_ending": 1, "outer_planes_before_relaxing": "Lu₃O₃, LuO₃ at 0.4 Å, LuO₃ at 1.8 Å, Lu₃O₂ at 2.2 Å", "on_the_relaxed_bare_face": "each element's outermost atom lies at a depth of 0.0 Å for O and 0.1 Å for Lu", "hse06_gap_eV": 5.72, "r2scan_rvv10_gap_without_spin_orbit_coupling_eV": 4.64, "spin_orbit_coupling_included": true, "bare_ionisation_energy_eV": 6.0, "bare_electron_affinity_eV": 0.29}, "film": {"formula": "SiO2", "space_group": "I-42d", "lattice_lengths_A": [4.886, 4.886, 7.298], "face": "(100)", "cells_in_the_ending": 1, "outer_planes_before_relaxing": "O, O at 0.7 Å, Si₂ at 1.2 Å, O at 1.7 Å (the cut goes through a plane of O₂, and leaves it partly filled, with O)", "on_the_relaxed_bare_face": "each element's outermost atom lies at a depth of 0.0 Å for O and 1.2 Å for Si", "note": "The lattice lengths are the unstrained crystal's, and the bare levels the strained film's.", "hse06_gap_eV": 7.83, "r2scan_rvv10_gap_without_spin_orbit_coupling_eV": 6.53, "spin_orbit_coupling_included": false, "bare_ionisation_energy_eV": 9.72, "bare_electron_affinity_eV": 1.9}, "fit": null, "values": {"valence_offset_eV": -2.27, "conduction_offset_eV": -0.16, "work_of_separation_J_per_m2": 1.31, "shortest_distance_across_A": 1.62, "interface_dipole_eV": 1.44, "alignment": "staggered (type II), with the lower conduction edge in SiO₂ and the higher valence edge in Lu₂O₃"}, "standard_errors": {"valence_offset_eV": 0.54, "conduction_offset_eV": 0.54, "work_of_separation_J_per_m2": 0.02, "interface_dipole_eV": 0.43}, "definitions": {"valence_offset_eV": "The film's valence edge less the substrate's.", "conduction_offset_eV": "The film's conduction edge less the substrate's.", "work_of_separation_J_per_m2": "The energy to part the interface into two relaxed slabs, with the film still strained.", "shortest_distance_across_A": "The shortest distance between an atom of the substrate and one of the film.", "interface_dipole_eV": "How far joining raises the film's levels against the substrate's, from where a common vacuum level puts them.", "standard_errors": "Rough allowances for tied endings or joined cells, a field in a slab, charge in r²SCAN's bands or a semimetal's gap on the k-mesh. They aren't statistical, and leave out the method's own error."}, "search": ["the learned potential PET-MAD, with D3's dispersion, relaxed 64 placings of 2 pairs of endings, and has a work of separation of 2.43 J/m² for this one, against its own bare slabs", "Lu₂O₃ ends, before relaxing and in one cell of its face, in Lu₃O₃, LuO₃ at 0.4 Å, LuO₃ at 1.8 Å, Lu₃O₂ at 2.2 Å", "SiO₂ ends, before relaxing and in one cell of its face, in O, O at 0.7 Å, Si₂ at 1.2 Å, O at 1.7 Å (the cut goes through a plane of O₂, and leaves it partly filled, with O)"], "other_endings": ["with Lu₂O₃ ending in LuO₃, Lu₃O₂ at 0.4 Å, O at 0.6 Å, Lu₃O₃ at 2.0 Å, the search's own cells rank 0.03 J/m² behind in the same DFT, and that pair was taken no further", "another pair of endings ties with the first, in this ranking or in the potential's alone, so its values could have come first"], "bonding": "shortest distance across 1.62 Å (Si–O, the film's atom first); contacts within 1.17 times their covalent radii and 0.7 Å of both atoms' shortest: Si–O 2.7 per nm² at 1.62–1.63 Å, O–Lu 8.1 per nm² at 2.19–2.48 Å, Si–Lu 2.7 per nm² at 2.81–2.91 Å", "structure": {"cell_A": [[8.868, 0.0, 0.0], [-2.956, 8.36, 0.0], [0.0, 0.0, 51.2]], "symbols": "O Lu O O Lu Lu O O Lu O Lu O O O Lu Lu O O O Lu O Lu O O Lu Lu O O Lu O Lu O O O Lu Lu O O O Lu O Lu O O Lu Lu O O Lu O Lu O O O Lu Lu O O O Lu O Lu O O Lu Lu O O Lu O Lu O O O Lu Lu O O O Lu O Lu O O Lu Lu O O Lu O Lu O O O Lu Lu O O O Lu O O Si Si O O O O Si Si O O O O Si Si O O O O Si Si O O O O Si Si O O O O Si Si O O O O Si Si O O O O Si Si O O O O Si Si O O O O Si Si O O O O Si Si O O O O Si Si O O O O Si Si O O O O Si Si O O O O Si Si O O O O Si Si O O", "substrate_atoms": 100, "positions_from_the_learned_potential_A": [[0.83, 4.13, 6.77], [4.18, 0.21, 7.0], [3.72, 2.29, 6.86], [6.44, 5.72, 6.99], [1.49, 2.15, 7.18], [4.46, 6.32, 7.21], [2.37, 6.75, 7.01], [8.2, 1.87, 7.36], [-1.2, 4.03, 7.35], [2.19, 0.01, 7.4], [1.67, 5.17, 8.44], [5.08, 7.59, 8.73], [5.08, 0.77, 8.78], [3.91, 5.05, 8.75], [4.25, 2.89, 8.86], [-1.66, 7.02, 8.77], [6.37, 3.28, 9.02], [2.0, 3.0, 9.05], [-0.44, 5.22, 9.01], [7.23, 1.23, 9.12], [-0.72, 8.26, 10.37], [4.23, 6.41, 10.5], [1.97, 6.21, 10.45], [-0.43, 2.23, 10.65], [-1.47, 4.19, 10.72], [1.47, 8.36, 10.73], [6.36, 6.13, 10.79], [3.94, 2.16, 10.95], [1.69, 1.96, 10.95], [6.63, 0.07, 11.06], [-1.28, 7.18, 12.3], [6.36, 3.13, 12.38], [3.93, 5.41, 12.39], [-0.45, 5.08, 12.46], [1.67, 5.5, 12.54], [7.59, 1.32, 12.54], [1.98, 3.36, 12.62], [0.83, 7.59, 12.7], [0.83, 0.77, 12.71], [4.24, 3.27, 12.78], [3.79, 8.36, 14.03], [7.19, 4.32, 14.11], [-2.25, 6.5, 14.12], [3.66, 1.77, 14.27], [4.43, 6.27, 14.35], [1.48, 2.09, 14.35], [-0.7, 2.41, 14.44], [2.25, 6.04, 14.59], [1.67, 8.22, 14.59], [5.08, 4.18, 14.67], [7.59, 0.91, 15.92], [2.12, 3.41, 16.0], [-0.83, 4.95, 16.01], [0.97, 0.82, 16.08], [-1.67, 7.04, 16.16], [4.24, 2.86, 16.16], [0.45, 7.46, 16.24], [4.94, 7.13, 16.32], [5.46, 1.05, 16.33], [1.28, 5.36, 16.4], [5.21, 4.09, 17.65], [1.28, 2.23, 17.73], [7.9, 2.05, 17.74], [2.51, 6.41, 17.89], [4.43, -0.0, 17.97], [-1.48, 4.18, 17.97], [3.4, 1.95, 18.06], [-1.98, 6.31, 18.21], [4.63, 6.13, 18.21], [0.7, 4.27, 18.29], [4.64, 2.98, 19.71], [0.39, 7.29, 19.64], [0.97, 1.23, 19.68], [5.42, 0.89, 19.77], [7.54, 1.28, 19.75], [1.68, 5.5, 19.79], [4.9, 7.51, 19.9], [6.79, 3.4, 19.81], [3.8, 4.95, 19.99], [-1.73, 7.45, 20.06], [0.89, 4.13, 21.31], [4.13, 0.14, 21.45], [3.43, 2.28, 21.42], [6.56, 6.03, 21.62], [1.37, 2.02, 21.69], [4.36, 6.09, 21.72], [2.23, 6.63, 21.66], [8.12, 1.76, 21.8], [-1.35, 4.1, 21.68], [-0.94, 8.29, 22.07], [1.48, 5.21, 23.13], [5.23, 7.21, 24.1], [4.93, 0.78, 23.28], [3.59, 4.86, 23.22], [4.14, 2.88, 23.49], [-1.48, 6.83, 23.54], [5.82, 3.13, 22.3], [1.76, 2.81, 24.1], [-0.65, 4.94, 23.48], [6.79, 1.49, 23.37], [1.64, 2.45, 44.43], [-1.63, 6.99, 43.62], [5.62, 6.53, 43.32], [-0.48, 7.62, 42.77], [2.93, 0.74, 42.74], [0.4, 6.62, 41.92], [5.44, 7.34, 41.88], [2.9, 7.03, 41.11], [1.46, 6.48, 40.66], [4.38, 7.53, 40.69], [1.43, 4.92, 40.26], [1.87, 2.46, 39.42], [0.91, 7.39, 39.45], [-1.55, 7.01, 38.64], [2.9, 2.3, 38.19], [-0.09, 7.54, 38.19], [2.88, 0.74, 37.74], [0.39, 6.63, 36.95], [5.37, 7.39, 36.95], [2.88, 7.01, 36.17], [1.42, 6.48, 35.72], [4.34, 7.54, 35.72], [1.4, 4.92, 35.27], [1.87, 2.45, 34.48], [0.94, 7.39, 34.48], [-1.55, 7.01, 33.69], [2.9, 2.3, 33.25], [-0.09, 7.54, 33.25], [2.88, 0.74, 32.8], [0.39, 6.63, 32.01], [5.37, 7.39, 32.01], [2.88, 7.01, 31.22], [1.42, 6.48, 30.77], [4.34, 7.54, 30.77], [1.41, 4.92, 30.33], [1.8, 2.55, 29.43], [0.89, 7.38, 29.56], [-1.52, 6.86, 28.55], [2.79, 2.27, 28.19], [-0.06, 7.5, 28.28], [2.78, 0.69, 27.89], [0.66, 6.76, 27.05], [5.39, 7.17, 26.83], [2.98, 7.17, 25.71], [1.46, 6.59, 25.67], [4.53, 7.59, 25.52], [1.63, 4.97, 25.45], [0.62, 7.04, 24.39], [4.6, 6.63, 44.43], [4.28, 2.81, 43.62], [2.66, 2.35, 43.32], [5.43, 3.43, 42.77], [5.88, 4.92, 42.74], [6.32, 2.44, 41.92], [2.48, 3.16, 41.88], [-0.06, 2.85, 41.11], [7.37, 2.3, 40.66], [1.43, 3.35, 40.69], [7.34, 0.74, 40.26], [4.83, 6.64, 39.42], [6.82, 3.21, 39.45], [4.36, 2.83, 38.64], [5.85, 6.48, 38.19], [5.82, 3.36, 38.19], [5.83, 4.92, 37.74], [6.3, 2.45, 36.95], [2.41, 3.21, 36.95], [-0.07, 2.83, 36.17], [7.33, 2.3, 35.72], [1.39, 3.36, 35.72], [7.31, 0.74, 35.27], [4.83, 6.63, 34.48], [6.85, 3.21, 34.48], [4.36, 2.83, 33.69], [5.85, 6.48, 33.25], [5.82, 3.36, 33.25], [5.83, 4.92, 32.8], [6.3, 2.45, 32.01], [2.41, 3.21, 32.01], [-0.07, 2.83, 31.22], [7.33, 2.3, 30.77], [1.39, 3.36, 30.77], [7.31, 0.75, 30.31], [4.86, 6.73, 29.45], [6.71, 3.32, 29.69], [4.26, 2.81, 28.62], [5.83, 6.42, 28.2], [5.77, 3.33, 28.41], [5.75, 4.84, 27.84], [6.52, 2.31, 27.41], [2.34, 2.91, 26.77], [-0.19, 3.11, 26.04], [7.21, 2.41, 25.99], [1.35, 3.37, 25.58], [7.54, 0.88, 25.44], [6.19, 2.94, 24.88]], "relaxed_positions_A": [[0.83, 4.13, 6.77], [4.18, 0.21, 7.0], [3.72, 2.29, 6.86], [6.44, 5.72, 6.99], [1.49, 2.15, 7.18], [4.46, 6.32, 7.21], [2.37, 6.75, 7.01], [8.2, 1.87, 7.36], [-1.2, 4.03, 7.35], [2.19, 0.01, 7.4], [1.67, 5.17, 8.44], [5.08, 7.59, 8.73], [5.08, 0.77, 8.78], [3.91, 5.05, 8.75], [4.25, 2.89, 8.86], [-1.66, 7.02, 8.77], [6.37, 3.28, 9.02], [2.0, 3.0, 9.05], [-0.44, 5.22, 9.01], [7.23, 1.23, 9.12], [-0.72, 8.26, 10.37], [4.23, 6.41, 10.5], [1.97, 6.21, 10.45], [-0.43, 2.23, 10.65], [-1.47, 4.19, 10.72], [1.47, 8.36, 10.73], [6.36, 6.13, 10.79], [3.94, 2.16, 10.95], [1.69, 1.96, 10.95], [6.63, 0.07, 11.06], [-1.28, 7.18, 12.3], [6.36, 3.13, 12.38], [3.93, 5.41, 12.39], [-0.45, 5.08, 12.46], [1.67, 5.5, 12.54], [7.59, 1.32, 12.54], [1.98, 3.36, 12.62], [0.83, 7.59, 12.7], [0.83, 0.77, 12.71], [4.24, 3.27, 12.78], [3.79, 8.36, 14.03], [7.19, 4.32, 14.11], [-2.25, 6.5, 14.12], [3.66, 1.77, 14.27], [4.43, 6.27, 14.35], [1.48, 2.09, 14.35], [-0.7, 2.41, 14.44], [2.25, 6.04, 14.59], [1.67, 8.22, 14.59], [5.08, 4.18, 14.67], [7.59, 0.91, 15.92], [2.12, 3.41, 16.0], [-0.83, 4.95, 16.01], [0.97, 0.82, 16.08], [-1.67, 7.04, 16.16], [4.24, 2.86, 16.16], [0.45, 7.46, 16.24], [4.94, 7.13, 16.32], [5.46, 1.05, 16.33], [1.28, 5.36, 16.4], [5.21, 4.09, 17.65], [1.28, 2.23, 17.73], [7.9, 2.05, 17.74], [2.51, 6.41, 17.89], [4.43, 0.0, 17.97], [-1.48, 4.18, 17.97], [3.4, 1.95, 18.06], [-1.98, 6.31, 18.21], [4.63, 6.13, 18.21], [0.7, 4.27, 18.29], [4.64, 2.98, 19.64], [0.4, 7.29, 19.62], [0.96, 1.23, 19.66], [5.42, 0.9, 19.74], [7.55, 1.29, 19.73], [1.69, 5.51, 19.76], [4.91, 7.52, 19.89], [6.78, 3.38, 19.8], [3.81, 4.96, 19.97], [-1.73, 7.46, 20.03], [0.92, 4.14, 21.28], [4.15, 0.15, 21.39], [3.47, 2.29, 21.38], [6.57, 6.05, 21.58], [1.39, 2.03, 21.63], [4.38, 6.1, 21.66], [2.25, 6.64, 21.62], [8.14, 1.8, 21.77], [-1.32, 4.11, 21.64], [-0.92, 8.31, 22.01], [1.52, 5.22, 23.07], [5.29, 7.21, 24.07], [4.96, 0.81, 23.2], [3.6, 4.86, 23.14], [4.17, 2.89, 23.4], [-1.45, 6.84, 23.45], [5.89, 3.18, 22.35], [1.78, 2.83, 24.04], [-0.6, 4.97, 23.41], [6.8, 1.52, 23.32], [1.64, 2.47, 44.38], [-1.62, 7.0, 43.57], [5.62, 6.55, 43.27], [-0.47, 7.63, 42.73], [2.93, 0.76, 42.7], [0.41, 6.64, 41.88], [5.44, 7.36, 41.84], [2.9, 7.05, 41.07], [1.46, 6.5, 40.61], [4.39, 7.55, 40.65], [1.44, 4.94, 40.22], [1.88, 2.48, 39.38], [0.91, 7.41, 39.41], [-1.55, 7.03, 38.59], [2.9, 2.31, 38.14], [-0.08, 7.56, 38.14], [2.88, 0.76, 37.69], [0.4, 6.65, 36.91], [5.37, 7.41, 36.91], [2.89, 7.03, 36.12], [1.42, 6.49, 35.67], [4.35, 7.56, 35.67], [1.41, 4.94, 35.22], [1.87, 2.47, 34.44], [0.94, 7.41, 34.44], [-1.55, 7.03, 33.65], [2.9, 2.31, 33.2], [-0.08, 7.56, 33.2], [2.88, 0.76, 32.75], [0.4, 6.65, 31.96], [5.37, 7.41, 31.97], [2.89, 7.03, 31.18], [1.42, 6.49, 30.73], [4.35, 7.56, 30.73], [1.41, 4.94, 30.31], [1.82, 2.57, 29.4], [0.89, 7.4, 29.52], [-1.5, 6.83, 28.49], [2.79, 2.27, 28.14], [-0.05, 7.5, 28.22], [2.74, 0.69, 27.85], [0.72, 6.78, 27.02], [5.39, 7.18, 26.8], [3.0, 7.19, 25.64], [1.47, 6.62, 25.61], [4.56, 7.6, 25.46], [1.65, 5.0, 25.38], [0.61, 7.08, 24.35], [4.6, 6.65, 44.38], [4.29, 2.82, 43.57], [2.67, 2.37, 43.27], [5.44, 3.45, 42.73], [5.89, 4.94, 42.7], [6.32, 2.46, 41.88], [2.49, 3.18, 41.84], [-0.05, 2.87, 41.07], [7.37, 2.32, 40.61], [1.43, 3.37, 40.65], [7.35, 0.76, 40.22], [4.83, 6.66, 39.38], [6.82, 3.23, 39.41], [4.36, 2.85, 38.59], [5.86, 6.49, 38.14], [5.83, 3.38, 38.14], [5.84, 4.94, 37.69], [6.31, 2.47, 36.91], [2.42, 3.23, 36.91], [-0.07, 2.85, 36.12], [7.33, 2.31, 35.67], [1.39, 3.38, 35.67], [7.32, 0.76, 35.22], [4.83, 6.65, 34.44], [6.85, 3.23, 34.44], [4.36, 2.85, 33.65], [5.86, 6.49, 33.2], [5.83, 3.38, 33.2], [5.84, 4.94, 32.75], [6.31, 2.47, 31.96], [2.42, 3.23, 31.97], [-0.07, 2.85, 31.18], [7.33, 2.31, 30.73], [1.39, 3.38, 30.73], [7.31, 0.77, 30.28], [4.88, 6.74, 29.42], [6.7, 3.34, 29.67], [4.27, 2.78, 28.55], [5.83, 6.42, 28.15], [5.78, 3.33, 28.36], [5.73, 4.84, 27.8], [6.59, 2.3, 27.41], [2.32, 2.93, 26.74], [-0.19, 3.14, 25.97], [7.23, 2.41, 25.96], [1.35, 3.39, 25.51], [7.58, 0.89, 25.4], [6.14, 2.9, 24.9]], "largest_force_eV_per_A": 0.079}, "notes_on_the_results": {"warnings": ["Alone, the slab of SiO₂ has states deep in its gap, as a face that isn't fully reconstructed does. Its bare levels, the dipole and the work may therefore be far from a real surface's, and so may the line-up where the crystals hardly bond.", "The joined cell has rearranged, moving an atom of O in Lu₂O₃ by 1.2 Å, and another search could end elsewhere.", "Alone, the slab of SiO₂ has rearranged, moving an atom of O by 2.2 Å. Its bare levels are that slab's, and the work is measured against it.", "The joined cell is the search's own, and wasn't started again from the lower bare film, so it may not be the lowest. A lower one would have a higher work, and could have another line-up and dipole.", "The comparison with measurements had each search's own bare slabs and joined cell, so it doesn't test a work that is found this way."], "why_null": "Values of lattice_lengths_A and fit that aren't known to be sound are left out."}, "run_times": ["structure search with the learned potential PET-MAD and D3 (196 atoms): 1,249 s on 16 vCPUs (AMD EPYC).", "r²SCAN+rVV10 potentials and edges of a bulk crystal in our DFT code (40 atoms): 13 s on 16 vCPUs (AMD EPYC).", "HSE06 band edges of a bulk crystal in our DFT code (40 atoms): 102 s on 60 vCPUs (AMD EPYC).", "r²SCAN+rVV10 potentials and edges of a bulk crystal in our DFT code (6 atoms): 6 s on 16 vCPUs (AMD EPYC).", "HSE06 band edges of a bulk crystal in our DFT code (6 atoms): 8 s on 16 vCPUs (AMD EPYC).", "r²SCAN+rVV10 relaxation of a slab in our DFT code, 4 runs (100 to 196 atoms): 351 to 2,292 s each on 16 vCPUs (AMD EPYC, Intel Xeon).", "r²SCAN+rVV10 single point of a slab in our DFT code, 4 runs (100 to 196 atoms): 217 to 2,665 s each on 16 vCPUs (AMD EPYC, Intel Xeon).", "r²SCAN+rVV10 relaxation of a slab in our DFT code (96 atoms): 118 s on 16 vCPUs (AMD EPYC).", "r²SCAN+rVV10 single point of a slab in our DFT code (96 atoms): 69 s on 16 vCPUs (AMD EPYC).", "r²SCAN+rVV10 relaxation of the film that starts from the table's slab in our DFT code (96 atoms): 78 s on 16 vCPUs (Intel Xeon).", "r²SCAN+rVV10 single point of the film that starts from the table's slab in our DFT code (96 atoms): 77 s on 16 vCPUs (Intel Xeon).", "HSE06 band edges of Lu₂O₃, at listed points and over the zone, in our DFT code (40 atoms): 25 s on 16 vCPUs (AMD EPYC).", "HSE06 band edges of SiO₂, at listed points and over the zone, in our DFT code (6 atoms): 9 s on 16 vCPUs (AMD EPYC)."]}